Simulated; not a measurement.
{"material": "Pmmn Cu₃Al(001) on P4₁2₁2 TeO₂(101)", "family": "metals on semiconductors and insulators", "design": {"substrate": "TeO2", "film": "Cu3Al", "fit": 1}, "method": "One abrupt interface between two stoichiometric slabs in vacuum, at 0 K, with the film strained to the substrate. Indices are on the axes of each space group's standard setting. Each crystal was relaxed beforehand in r²SCAN+rVV10 in VASP. The learned potential PET-MAD ranked its faces and endings, and with D3 chose the arrangement, and but for magnetic metals and some other magnets set the film's thinning and inner displacements and each slab's far face, which DFT holds as they are. r²SCAN+rVV10 in our DFT code (PAW, 480 eV, dipole correction) relaxed up to 6 Å on each side of the interface, and the same atoms of each slab alone, for up to three pairs of endings. The values are those of the pair with the highest work of separation less the cost of its two cuts, which is the potential's less what the bare slabs gain in DFT. Band edges are those of the unstrained bulk crystals in HSE06, plus any spin–orbit shift from r²SCAN in VASP, lined up by the atoms' potentials in each slab's middle, and followed to the interface along any field there.", "check_against_measurements": {"summary": "The barriers were compared with published measurements on 249 pairs, whatever face was measured and with a pair's two barriers related by its measured gap, and were 0.45 eV off for electrons and 0.53 for holes (root mean square), with the largest misses on wide gaps. Their differences between two substrates under one metal beat predicting none, though for electrons only narrowly without the gaps of over 5 eV, but those between two metals on one substrate didn't: they were 0.44 eV off against 0.38, though 70% of those measured at 0.2 eV or more had the right sign. The works were compared with those of 62 pairs, mostly from liquid drops on ceramics or glass and then raised by 28% (the median by which the solid metals' calculated surface energies exceed their liquids' measured surface tensions), and were 0.76 J/m² too high on average, most of all on nitrides, SiC and diamond, and their differences were worse than predicting none (1.04 against 0.54 J/m²). The dipole is unchecked. Where two metals' barriers were calculated to differ by 0.65 eV or more, the measured difference was typically a third of that, so a ranking of metals is the calculation's, and may not hold in real contacts. The 25 electron barriers that were calculated at 0.6 eV or less, with 1.5 eV or more for holes, were 0.5 eV too low on average. About a fifth of the library was added after this comparison: most of its magnets, ordered alloys and semimetals, every crystal of over 24 atoms, and those with Pr, Nd or a noble gas. Eleven electron barriers with those metals, seven of them Cr's, were then 0.77 eV off, or 0.43 without Cr on BN, which was 2.2 eV too low. Three more were stopped unfinished.", "properties": {"electron barrier": {"bar": "missed, with an error in a change of substrate of 0.63 eV, against a bar of 0.40 and 1.31 for predicting no change", "least_change_taken_as_resolved": "0.65 eV"}, "hole barrier": {"bar": "missed, with an error in a change of substrate of 0.80 eV, against a bar of 0.40 and 1.71 for predicting no change", "least_change_taken_as_resolved": "0.8 eV"}}, "failed": {"a barrier's change between two metals on one substrate": "an error of 0.44 eV, against a bar of 0.40 and 0.38 for predicting no change", "work of separation": "an error in a change of 1.04 J/m², against a bar of 0.45 and 0.54 for predicting no change"}}, "known_limit": "Against measurements of liquid metals on crystals with a gap, this method's works of separation did worse than predicting no change. They are those of ideal, clean faces, and can be many times the measured ones, above all on diamond, SiC and nitrides.", "warnings": ["Nothing tests how far the two crystals would react in time, or whether this interface could be grown. Other faces, endings or oxygen contents can give very different values."], "caution": "Some of these results are doubtful; see the notes after them.", "substrate": {"formula": "TeO2", "space_group": "P4_12_12", "lattice_lengths_A": [4.776, 4.776, 7.6], "face": "(101)", "cells_in_the_ending": 1, "outer_planes_before_relaxing": "TeO₂, TeO at 0.9 Å, O at 1.2 Å, TeO at 1.7 Å", "on_the_relaxed_bare_face": "each element's outermost atom lies at a depth of 0.0 Å for O and 0.1 Å for Te", "hse06_gap_eV": 4.13, "r2scan_rvv10_gap_without_spin_orbit_coupling_eV": 3.46, "spin_orbit_coupling_included": true, "bare_ionisation_energy_eV": 7.07, "bare_electron_affinity_eV": 2.94}, "film": {"formula": "Cu3Al", "space_group": "Pmmn", "lattice_lengths_A": [4.175, 5.096, 4.498], "face": "(001)", "cells_in_the_ending": 1, "outer_planes_before_relaxing": "CuAl, Cu₂ at 0.8 Å, Cu₂ at 2.2 Å", "on_the_relaxed_bare_face": "each element's outermost atom lies at a depth of 0.0 Å for Al and 0.1 Å for Cu", "note": "The lattice lengths are the unstrained crystal's, and the bare levels the strained film's.", "bare_work_function_eV": 4.53}, "fit": "4 cells of Cu₃Al(001) on 2 of TeO₂(101), with [2-10] along [010], in 85.7 Å² and 216 atoms; the film is strained by +4.1% and −3.2% in the plane and +0.3% along its normal", "values": {"electron_barrier_eV": 1.32, "hole_barrier_eV": 2.8, "work_of_separation_J_per_m2": 1.26, "shortest_distance_across_A": 1.75, "interface_dipole_eV": 0.26}, "standard_errors": {}, "definitions": {"electron_barrier_eV": "The substrate's conduction edge less the Fermi level.", "hole_barrier_eV": "The Fermi level less the substrate's valence edge.", "work_of_separation_J_per_m2": "The energy to part the interface into two relaxed slabs, with the film still strained.", "shortest_distance_across_A": "The shortest distance between an atom of the substrate and one of the film.", "interface_dipole_eV": "How far joining raises the film's levels against the substrate's, from where a common vacuum level puts them."}, "search": ["the learned potential PET-MAD, with D3's dispersion, relaxed 32 placings of 2 pairs of endings, and has a work of separation of 1.57 J/m² for this one", "TeO₂ ends, before relaxing and in one cell of its face, in TeO₂, TeO at 0.9 Å, O at 1.2 Å, TeO at 1.7 Å", "Cu₃Al ends, before relaxing and in one cell of its face, in CuAl, Cu₂ at 0.8 Å, Cu₂ at 2.2 Å"], "other_endings": ["in the same DFT with Cu₃Al ending in Cu₂, CuAl at 0.8 Å, CuAl at 2.3 Å, which ranks 0.49 J/m² behind: electron barrier 1.48 eV, hole barrier 2.65 eV, dipole +0.40 eV and work of separation 0.74 J/m², with a bare work function of 4.82 eV for Cu₃Al and Cu–O nearest across (its joined cell's furthest atom, of O, moved 0.55 Å)"], "bonding": "shortest distance across 1.75 Å (Al–O, the film's atom first); contacts within 1.17 times their covalent radii and 0.7 Å of both atoms' shortest: Al–O 4.7 per nm² at 1.75–1.88 Å, Cu–O 4.7 per nm² at 1.99–2.17 Å, Cu–Te 4.7 per nm² at 2.60–2.91 Å", "structure": {"cell_A": [[-9.552, 0.0, 0.0], [-4.776, -8.976, 0.0], [0.0, 0.0, 46.08]], "symbols": "Te O O O Te O O Te O O O Te Te O O O Te O O Te O O O Te Te O O O Te O O Te O O O Te Te O O O Te O O Te O O O Te Te O O O Te O O Te O O O Te Te O O O Te O O Te O O O Te Te O O O Te O O Te O O O Te Te O O O Te O O Te O O O Te Te O O O Te O O Te O O O Te Te O O O Te O O Te O O O Te Al Cu Cu Cu Cu Cu Cu Al Al Cu Cu Cu Cu Cu Cu Al Al Cu Cu Cu Cu Cu Cu Al Al Cu Cu Cu Cu Cu Cu Al Al Cu Cu Cu Cu Cu Cu Al Al Cu Cu Cu Cu Cu Cu Al Al Cu Cu Cu Cu Cu Cu Al Al Cu Cu Cu Cu Cu Cu Al Al Cu Cu Cu Cu Cu Cu Al Al Cu Cu Cu Cu Cu Cu Al Al Cu Cu Cu Cu Cu Cu Al Al Cu Cu Cu Cu Cu Cu Al", "substrate_atoms": 120, "positions_from_the_learned_potential_A": [[-4.82, -1.51, 6.86], [-8.83, -3.56, 7.0], [-5.68, -8.74, 6.76], [-5.52, -6.0, 7.26], [-6.88, -7.28, 7.59], [-6.18, -2.27, 7.94], [-8.52, -0.83, 8.35], [-9.38, -4.58, 8.48], [-7.99, -5.85, 8.74], [-7.93, -3.4, 9.63], [-6.44, -7.93, 9.33], [-7.28, -1.66, 9.62], [-4.87, -7.58, 10.77], [-8.89, -1.23, 10.93], [-5.42, -5.79, 10.98], [-5.92, -3.18, 11.49], [-7.05, -4.69, 11.79], [-6.01, -8.47, 11.99], [-8.4, -7.12, 12.41], [-9.44, -1.92, 12.62], [-8.32, -3.41, 12.9], [-7.82, -0.84, 13.43], [-6.51, -5.28, 13.49], [-7.27, -8.02, 13.63], [-4.88, -5.02, 14.82], [-8.9, -7.76, 14.96], [-5.43, -3.23, 15.02], [-5.93, -0.66, 15.55], [-7.05, -2.14, 15.83], [-6.01, -5.93, 16.04], [-8.4, -4.58, 16.46], [-9.44, -8.36, 16.66], [-8.32, -0.87, 16.95], [-7.82, -7.27, 17.47], [-6.51, -2.74, 17.54], [-7.27, -5.48, 17.67], [-4.88, -2.48, 18.87], [-8.9, -5.22, 19.0], [-5.43, -0.69, 19.07], [-5.93, -7.09, 19.59], [-7.05, -8.58, 19.88], [-6.01, -3.39, 20.08], [-8.4, -2.03, 20.5], [-9.44, -5.81, 20.71], [-8.3, -7.3, 21.03], [-7.85, -4.71, 21.54], [-6.51, -0.16, 21.61], [-7.24, -2.93, 21.72], [-4.9, -8.84, 22.83], [-8.6, -2.67, 23.34], [-5.57, -7.08, 23.02], [-6.09, -4.55, 23.72], [-7.18, -6.11, 24.01], [-5.85, -1.04, 24.13], [-8.29, -8.43, 24.53], [-9.55, -3.5, 24.75], [-8.38, -4.94, 25.28], [-7.54, -2.77, 26.75], [-6.37, -6.74, 25.61], [-7.8, -0.42, 25.91], [-9.59, -1.51, 6.86], [-4.05, -3.56, 7.0], [-10.46, -8.74, 6.76], [-10.3, -6.0, 7.26], [-11.65, -7.28, 7.59], [-1.4, -2.27, 7.94], [-3.74, -0.83, 8.35], [-4.61, -4.58, 8.48], [-3.21, -5.85, 8.74], [-3.16, -3.4, 9.63], [-11.22, -7.93, 9.33], [-2.5, -1.66, 9.62], [-9.64, -7.58, 10.77], [-4.12, -1.23, 10.93], [-10.2, -5.79, 10.98], [-10.7, -3.18, 11.49], [-11.83, -4.69, 11.79], [-10.78, -8.47, 11.99], [-13.17, -7.12, 12.41], [-4.67, -1.92, 12.62], [-3.54, -3.41, 12.9], [-3.04, -0.84, 13.43], [-11.28, -5.28, 13.49], [-12.05, -8.02, 13.63], [-9.66, -5.02, 14.82], [-13.67, -7.76, 14.96], [-10.21, -3.23, 15.02], [-1.16, -0.66, 15.55], [-2.28, -2.14, 15.83], [-10.78, -5.93, 16.04], [-3.62, -4.58, 16.46], [-4.67, -8.36, 16.66], [-3.54, -0.87, 16.95], [-12.6, -7.27, 17.47], [-1.73, -2.74, 17.54], [-12.05, -5.48, 17.67], [-9.66, -2.48, 18.87], [-4.12, -5.22, 19.0], [-0.66, -0.69, 19.07], [-10.71, -7.09, 19.59], [-11.83, -8.58, 19.88], [-10.78, -3.39, 20.08], [-3.62, -2.03, 20.5], [-4.67, -5.78, 20.72], [-13.14, -7.32, 21.04], [-2.99, -4.78, 21.45], [-1.65, -0.25, 21.58], [-2.51, -2.98, 21.73], [-9.66, -8.96, 22.97], [-4.15, -2.86, 23.06], [-10.34, -7.19, 23.45], [-10.67, -4.49, 23.59], [-11.97, -6.2, 24.04], [-1.11, -0.84, 24.12], [-12.96, -7.85, 24.6], [-4.95, -3.18, 24.75], [-3.82, -4.67, 25.29], [-3.15, -2.18, 25.6], [-11.35, -5.9, 25.88], [-2.39, -0.4, 25.8], [-5.8, -3.49, 39.32], [-6.99, -1.25, 39.27], [-8.19, -3.49, 38.65], [-9.38, -1.25, 38.65], [-6.39, -2.37, 37.13], [-7.59, -0.13, 37.13], [-7.59, -4.61, 36.42], [-8.78, -2.37, 36.4], [-5.8, -3.49, 34.94], [-6.99, -1.25, 34.94], [-8.18, -3.49, 34.18], [-9.38, -1.24, 34.18], [-6.4, -2.37, 32.76], [-7.59, -0.13, 32.76], [-7.58, -4.64, 31.98], [-8.78, -2.37, 32.01], [-5.78, -3.5, 30.53], [-6.98, -1.26, 30.52], [-8.19, -3.53, 29.82], [-9.37, -1.23, 29.84], [-6.32, -2.37, 28.31], [-7.56, -0.03, 28.44], [-7.69, -4.68, 27.45], [-8.92, -2.43, 27.77], [-2.22, -1.25, 39.32], [-8.18, -7.98, 39.27], [-4.6, -1.25, 38.65], [-10.57, -7.99, 38.65], [-2.81, -0.13, 37.13], [-8.78, -6.86, 37.13], [-4.01, -2.37, 36.42], [-5.2, -0.13, 36.4], [-2.22, -1.25, 34.94], [-8.18, -7.98, 34.94], [-4.6, -1.25, 34.18], [-10.57, -7.98, 34.18], [-2.81, -0.12, 32.76], [-8.78, -6.86, 32.76], [-4.0, -2.38, 31.97], [-5.2, -0.13, 31.96], [-2.23, -1.23, 30.53], [-8.19, -7.96, 30.53], [-4.59, -1.3, 29.73], [-10.55, -7.94, 29.77], [-2.84, -0.03, 28.31], [-8.77, -6.81, 28.3], [-3.96, -2.37, 27.55], [-5.18, -0.12, 27.62], [-12.96, -7.98, 39.32], [-4.6, -5.74, 39.27], [-5.8, -7.98, 38.65], [-6.99, -5.74, 38.65], [-4.01, -6.86, 37.13], [-5.2, -4.62, 37.13], [-0.42, -0.13, 36.42], [-6.4, -6.86, 36.4], [-12.96, -7.98, 34.94], [-4.6, -5.74, 34.94], [-5.8, -7.98, 34.18], [-6.99, -5.73, 34.18], [-4.01, -6.85, 32.76], [-5.2, -4.62, 32.76], [-0.44, -0.12, 31.99], [-6.4, -6.85, 31.94], [-12.98, -7.96, 30.58], [-4.62, -5.73, 30.54], [-5.81, -7.97, 29.69], [-6.99, -5.7, 29.64], [-4.04, -6.82, 28.32], [-5.14, -4.61, 28.27], [-0.34, -0.14, 27.58], [-6.3, -6.72, 27.39], [-9.38, -5.74, 39.32], [-10.57, -3.5, 39.27], [-11.77, -5.74, 38.65], [-3.41, -3.5, 38.65], [-9.98, -4.62, 37.13], [-1.62, -2.37, 37.13], [-11.17, -6.86, 36.42], [-2.81, -4.61, 36.4], [-9.38, -5.73, 34.94], [-10.57, -3.49, 34.94], [-11.76, -5.74, 34.18], [-3.41, -3.49, 34.18], [-9.98, -4.61, 32.76], [-1.62, -2.37, 32.76], [-11.17, -6.85, 31.99], [-2.81, -4.62, 31.94], [-9.4, -5.73, 30.53], [-10.59, -3.48, 30.54], [-11.8, -5.76, 29.67], [-3.38, -3.54, 29.66], [-10.11, -4.59, 28.32], [-1.65, -2.36, 28.34], [-11.12, -6.96, 27.56], [-2.99, -4.88, 26.89]], "relaxed_positions_A": [[-4.82, -1.51, 6.86], [-8.83, -3.56, 7.0], [-5.68, -8.74, 6.76], [-5.52, -6.0, 7.26], [-6.88, -7.28, 7.59], [-6.18, -2.27, 7.94], [-8.52, -0.83, 8.35], [-9.38, -4.58, 8.48], [-7.99, -5.85, 8.74], [-7.93, -3.4, 9.63], [-6.44, -7.93, 9.33], [-7.28, -1.66, 9.62], [-4.87, -7.58, 10.77], [-8.89, -1.23, 10.93], [-5.42, -5.79, 10.98], [-5.92, -3.18, 11.49], [-7.05, -4.69, 11.79], [-6.01, -8.47, 11.99], [-8.4, -7.12, 12.41], [-9.44, -1.92, 12.62], [-8.32, -3.41, 12.9], [-7.82, -0.84, 13.43], [-6.51, -5.28, 13.49], [-7.27, -8.02, 13.63], [-4.88, -5.02, 14.82], [-8.9, -7.76, 14.96], [-5.43, -3.23, 15.02], [-5.93, -0.66, 15.55], [-7.05, -2.14, 15.83], [-6.01, -5.93, 16.04], [-8.4, -4.58, 16.46], [-9.44, -8.36, 16.66], [-8.32, -0.87, 16.95], [-7.82, -7.27, 17.47], [-6.51, -2.74, 17.54], [-7.27, -5.48, 17.67], [-4.88, -2.48, 18.87], [-8.9, -5.22, 19.0], [-5.43, -0.69, 19.07], [-5.93, -7.09, 19.59], [-7.05, -8.58, 19.88], [-6.01, -3.39, 20.08], [-8.4, -2.03, 20.5], [-9.43, -5.82, 20.71], [-8.3, -7.31, 21.02], [-7.85, -4.73, 21.52], [-6.5, -0.17, 21.59], [-7.25, -2.95, 21.71], [-4.96, -8.92, 22.84], [-8.69, -2.68, 23.21], [-5.56, -7.15, 23.09], [-6.01, -4.6, 23.68], [-7.14, -6.1, 24.03], [-5.92, -1.07, 24.1], [-8.44, -8.46, 24.67], [-9.56, -3.46, 24.69], [-8.35, -4.84, 25.16], [-7.52, -2.78, 26.94], [-6.43, -6.69, 25.68], [-7.86, -0.42, 26.03], [-9.59, -1.51, 6.86], [-4.05, -3.56, 7.0], [-10.46, -8.74, 6.76], [-10.3, -6.0, 7.26], [-11.65, -7.28, 7.59], [-1.4, -2.27, 7.94], [-3.74, -0.83, 8.35], [-4.61, -4.58, 8.48], [-3.21, -5.85, 8.74], [-3.16, -3.4, 9.63], [-11.22, -7.93, 9.33], [-2.5, -1.66, 9.62], [-9.64, -7.58, 10.77], [-4.12, -1.23, 10.93], [-10.2, -5.79, 10.98], [-10.7, -3.18, 11.49], [-11.83, -4.69, 11.79], [-10.78, -8.47, 11.99], [-13.17, -7.12, 12.41], [-4.67, -1.92, 12.62], [-3.54, -3.41, 12.9], [-3.04, -0.84, 13.43], [-11.28, -5.28, 13.49], [-12.05, -8.02, 13.63], [-9.66, -5.02, 14.82], [-13.67, -7.76, 14.96], [-10.21, -3.23, 15.02], [-1.16, -0.66, 15.55], [-2.28, -2.14, 15.83], [-10.78, -5.93, 16.04], [-3.62, -4.58, 16.46], [-4.67, -8.36, 16.66], [-3.54, -0.87, 16.95], [-12.6, -7.27, 17.47], [-1.73, -2.74, 17.54], [-12.05, -5.48, 17.67], [-9.66, -2.48, 18.87], [-4.12, -5.22, 19.0], [-0.66, -0.69, 19.07], [-10.71, -7.09, 19.59], [-11.83, -8.58, 19.88], [-10.78, -3.39, 20.08], [-3.62, -2.03, 20.5], [-4.65, -5.8, 20.72], [-13.13, -7.33, 21.01], [-3.01, -4.78, 21.44], [-1.67, -0.25, 21.56], [-2.53, -2.99, 21.74], [-9.69, -8.94, 23.04], [-4.12, -2.84, 23.1], [-10.4, -7.19, 23.47], [-10.74, -4.47, 23.62], [-12.0, -6.21, 24.14], [-1.18, -0.94, 24.05], [-12.95, -7.83, 24.76], [-4.94, -3.18, 24.77], [-3.82, -4.66, 25.34], [-3.29, -2.17, 25.68], [-11.35, -5.9, 25.95], [-2.51, -0.4, 25.91], [-5.78, -3.47, 39.54], [-6.97, -1.22, 39.49], [-8.17, -3.46, 38.87], [-9.36, -1.23, 38.87], [-6.37, -2.34, 37.35], [-7.57, -0.1, 37.35], [-7.57, -4.59, 36.64], [-8.76, -2.34, 36.62], [-5.78, -3.46, 35.16], [-6.97, -1.22, 35.16], [-8.16, -3.47, 34.39], [-9.36, -1.22, 34.4], [-6.38, -2.34, 32.97], [-7.57, -0.1, 32.97], [-7.55, -4.59, 32.17], [-8.76, -2.34, 32.2], [-5.73, -3.49, 30.71], [-6.95, -1.23, 30.69], [-8.16, -3.49, 30.0], [-9.35, -1.2, 29.99], [-6.29, -2.32, 28.48], [-7.48, -0.0, 28.57], [-7.6, -4.61, 27.7], [-8.96, -2.44, 27.88], [-2.2, -1.22, 39.54], [-8.16, -7.95, 39.49], [-4.58, -1.22, 38.87], [-10.55, -7.96, 38.87], [-2.79, -0.1, 37.35], [-8.76, -6.83, 37.35], [-3.99, -2.34, 36.64], [-5.18, -0.1, 36.62], [-2.19, -1.22, 35.16], [-8.16, -7.95, 35.16], [-4.58, -1.22, 34.39], [-10.55, -7.95, 34.4], [-2.79, -0.09, 32.97], [-8.76, -6.83, 32.97], [-3.99, -2.34, 32.17], [-5.17, -0.09, 32.14], [-2.21, -1.22, 30.74], [-8.15, -7.94, 30.71], [-4.56, -1.25, 29.9], [-10.51, -7.89, 29.94], [-2.73, 0.0, 28.47], [-8.7, -6.76, 28.47], [-3.92, -2.39, 27.74], [-5.07, -0.04, 27.8], [-12.94, -7.95, 39.54], [-4.58, -5.71, 39.49], [-5.78, -7.95, 38.87], [-6.97, -5.71, 38.87], [-3.99, -6.83, 37.35], [-5.18, -4.59, 37.35], [-0.4, -0.1, 36.64], [-6.37, -6.83, 36.62], [-12.94, -7.95, 35.16], [-4.58, -5.71, 35.16], [-5.77, -7.95, 34.39], [-6.97, -5.7, 34.4], [-3.99, -6.83, 32.97], [-5.18, -4.59, 32.97], [-0.41, -0.1, 32.18], [-6.37, -6.83, 32.13], [-12.95, -7.93, 30.75], [-4.59, -5.71, 30.74], [-5.77, -7.92, 29.86], [-6.95, -5.69, 29.84], [-3.97, -6.79, 28.48], [-5.08, -4.6, 28.48], [-0.27, -0.08, 27.74], [-6.21, -6.66, 27.46], [-9.36, -5.71, 39.54], [-10.55, -3.47, 39.49], [-11.75, -5.71, 38.87], [-3.39, -3.47, 38.87], [-9.96, -4.59, 37.35], [-1.6, -2.34, 37.35], [-11.15, -6.83, 36.64], [-2.79, -4.59, 36.62], [-9.36, -5.71, 35.16], [-10.55, -3.46, 35.16], [-11.74, -5.71, 34.39], [-3.39, -3.46, 34.4], [-9.96, -4.58, 32.97], [-1.6, -2.34, 32.97], [-11.15, -6.83, 32.18], [-2.8, -4.59, 32.14], [-9.37, -5.69, 30.73], [-10.56, -3.46, 30.76], [-11.78, -5.71, 29.87], [-3.36, -3.5, 29.87], [-10.09, -4.56, 28.52], [-1.64, -2.33, 28.55], [-11.07, -6.88, 27.72], [-3.03, -4.89, 26.96]], "largest_force_eV_per_A": 0.126}, "notes_on_the_results": {"warnings": ["The joined cell has rearranged, moving an atom of O in TeO₂ by 1.5 Å, and another search could end elsewhere.", "The crystals have begun to react or mix, and the values include that. These atoms have lost at least half of their shortest bonds to their own crystal, and are bonded to the other: 1 O of TeO₂ (from Te to Al) and 1 Te of TeO₂ (from O to Cu)."]}, "run_times": ["structure search with the learned potential PET-MAD and D3 (216 atoms): 944 s on 16 vCPUs (AMD EPYC).", "r²SCAN+rVV10 potentials and edges of a bulk crystal in our DFT code (12 atoms): 5 s on 16 vCPUs (AMD EPYC).", "HSE06 band edges of a bulk crystal in our DFT code (12 atoms): 10 s on 16 vCPUs (AMD EPYC).", "r²SCAN+rVV10 relaxation of a slab in our DFT code, 5 runs (96 to 216 atoms): 50 to 1,518 s each on 16 vCPUs (AMD EPYC).", "r²SCAN+rVV10 single point of a slab in our DFT code, 2 runs (216 atoms): 300 to 368 s each on 60 vCPUs (AMD EPYC, Intel Xeon).", "r²SCAN+rVV10 single point of a slab in our DFT code, 3 runs (96 to 120 atoms): 100 to 477 s each on 16 vCPUs (AMD EPYC, Intel Xeon)."]}